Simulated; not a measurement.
{"material": "R-3m KSmS₂(10-14) on R-3m LiRhO₂(10-14)", "family": "junctions of semiconductors and insulators", "design": {"substrate": "LiRhO2", "film": "KSmS2", "fit": 1}, "method": "One abrupt interface between two stoichiometric slabs in vacuum, at 0 K, with the film strained to the substrate. Indices are on the axes of each space group's standard setting. Each crystal was relaxed beforehand in r²SCAN+rVV10 in VASP. The learned potential PET-MAD ranked its faces and endings, and with D3 chose the arrangement, and but for magnetic metals and some other magnets set the film's thinning and inner displacements and each slab's far face, which DFT holds as they are. r²SCAN+rVV10 in our DFT code (PAW, 480 eV, dipole correction) relaxed up to 6 Å on each side of the interface, and the same atoms of each slab alone, for up to three pairs of endings. The values are those of the pair with the highest work of separation less the cost of its two cuts, which is the potential's less what the bare slabs gain in DFT. Band edges are those of the unstrained bulk crystals in HSE06, plus any spin–orbit shift from r²SCAN in VASP, lined up by the atoms' potentials in each slab's middle, and followed to the interface along any field there.", "check_against_measurements": {"summary": "The valence offsets were compared with published measurements on 103 pairs, whatever face was measured, and the conduction offsets on 40, many of them derived from measured gaps. They were 0.91 and 0.93 eV off (root mean square). Half of the valence offsets were within 0.38 eV, but 19 missed by over 1 eV, and the worst by 3.9 eV. Sorted afterwards, those with a face that is said to be made neutral by a partly filled plane, or with a warning of a field, did no better than predicting no change, and those with a gap of over 6 eV were about 1.2 eV off. The work and the dipole are unchecked. About a fifth of the library was added after this comparison: most of its magnets, ordered alloys and semimetals, every crystal of over 24 atoms, and those with Pr, Nd or a noble gas.", "properties": {"valence offset": {"bar": "missed, with a mean error in a change of 0.92 eV, against a bar of 0.35 and 1.76 for predicting no change", "least_change_taken_as_resolved": "0.95 eV"}, "conduction offset": {"bar": "missed, with a mean error in a change of 0.70 eV, against a bar of 0.35 and 1.42 for predicting no change", "least_change_taken_as_resolved": "0.95 eV"}}}, "known_limit": "Where our DFT code holds a lanthanide's 4f shell in the core, it uses pslibrary's PAW files with an added f projector. That projector was set by agreement with VASP, so a repeat in VASP isn't wholly independent. Our DFT code often warns that a k-mesh, which is shifted off Γ, lacks the crystal's symmetry. For 107 bulk crystals with that warning, the HSE06 gaps were within 0.1 eV of VASP's. Its effect on the slabs is untested.", "warnings": ["The 4f electrons of Sm are held in the core, as for a trivalent atom, by pslibrary's PAW files with an added f projector that was set by agreement with VASP.", "Nothing tests how far the two crystals would react in time, or whether this interface could be grown. Other faces, endings or oxygen contents can give very different values."], "substrate": {"formula": "LiRhO2", "space_group": "R-3m", "lattice_lengths_A": [3.034, 3.034, 13.973], "face": "(10-14)", "cells_in_the_ending": 1, "outer_planes_before_relaxing": "LiRhO₂, LiRhO₂ at 2.1 Å", "on_the_relaxed_bare_face": "each element's outermost atom lies at a depth of 0.0 Å for Rh, 0.0 Å for O and 0.1 Å for Li", "hse06_gap_eV": 3.38, "r2scan_rvv10_gap_without_spin_orbit_coupling_eV": 1.85, "spin_orbit_coupling_included": true, "bare_ionisation_energy_eV": 5.53, "bare_electron_affinity_eV": 2.15}, "film": {"formula": "KSmS2", "space_group": "R-3m", "lattice_lengths_A": [4.114, 4.114, 21.859], "face": "(10-14)", "cells_in_the_ending": 1, "outer_planes_before_relaxing": "KSmS, S at 0.3 Å, KSmS at 3.1 Å", "on_the_relaxed_bare_face": "each element's outermost atom lies at a depth of 0.0 Å for S, 0.0 Å for K and 0.4 Å for Sm", "note": "The lattice lengths are the unstrained crystal's, and the bare levels the strained film's.", "hse06_gap_eV": 3.09, "r2scan_rvv10_gap_without_spin_orbit_coupling_eV": 2.55, "spin_orbit_coupling_included": true, "bare_ionisation_energy_eV": 5.33, "bare_electron_affinity_eV": 2.24}, "fit": "2 cells of KSmS₂(10-14) on 4 of LiRhO₂(10-14), with [1-210] along [4-40-1], in 70.7 Å² and 200 atoms; the film is strained by +2.9% and −3.9% in the plane and +0.5% along its normal", "values": {"valence_offset_eV": -0.17, "conduction_offset_eV": -0.46, "work_of_separation_J_per_m2": 1.11, "shortest_distance_across_A": 2.41, "interface_dipole_eV": -0.37, "alignment": "staggered (type II), with the lower conduction edge in KSmS₂ and the higher valence edge in LiRhO₂"}, "standard_errors": {}, "definitions": {"valence_offset_eV": "The film's valence edge less the substrate's.", "conduction_offset_eV": "The film's conduction edge less the substrate's.", "work_of_separation_J_per_m2": "The energy to part the interface into two relaxed slabs, with the film still strained.", "shortest_distance_across_A": "The shortest distance between an atom of the substrate and one of the film.", "interface_dipole_eV": "How far joining raises the film's levels against the substrate's, from where a common vacuum level puts them."}, "search": ["the learned potential PET-MAD, with D3's dispersion, relaxed 32 placings, and has a work of separation of 1.15 J/m² for this one", "LiRhO₂ ends, before relaxing and in one cell of its face, in LiRhO₂, LiRhO₂ at 2.1 Å", "KSmS₂ ends, before relaxing and in one cell of its face, in KSmS, S at 0.3 Å, KSmS at 3.1 Å", "the potential has no spin, and was given Y in place of Sm"], "other_endings": [], "bonding": "shortest distance across 2.41 Å (S–Rh, the film's atom first); contacts within 1.17 times their covalent radii and 0.7 Å of both atoms' shortest: S–Rh 5.7 per nm² at 2.41–2.78 Å, Sm–O 5.7 per nm² at 2.57–2.70 Å, Sm–Rh 2.8 per nm² at 2.76–2.83 Å, Sm–Li 2.8 per nm² at 2.89–2.98 Å, K–O 5.7 per nm² at 2.90–3.08 Å, K–Li 2.8 per nm² at 2.99 Å, K–Rh 2.8 per nm² at 3.01–3.02 Å", "structure": {"cell_A": [[6.069, 5.828, 0.0], [-6.069, 5.828, 0.0], [0.0, 0.0, 50.4]], "symbols": "O Li Rh O O Li Rh O O Li Rh O O Li Rh O O Li Rh O O Li Rh O O Li Rh O O Li Rh O O Li Rh O O Li Rh O O Li Rh O O Li Rh O O Li Rh O O Li Rh O O Li Rh O O Li Rh O O Li Rh O O Li Rh O O Li Rh O O Li Rh O O Li Rh O O Li Rh O O Li Rh O O Li Rh O O Li Rh O O Li Rh O O Li Rh O O Li Rh O O Li Rh O O Li Rh O O Li Rh O O Li Rh O O Li Rh O O Li Rh O O Li Rh O O Li Rh O S K Sm S S K Sm S S K Sm S S K Sm S S K Sm S S K Sm S S K Sm S S K Sm S S K Sm S S K Sm S S K Sm S S K Sm S S K Sm S S K Sm S", "substrate_atoms": 144, "positions_from_the_learned_potential_A": [[-1.52, 6.41, 6.74], [-0.0, 10.81, 6.74], [-0.0, 7.76, 6.69], [-1.52, 9.19, 6.75], [-0.0, 7.95, 8.67], [-1.53, 6.38, 8.74], [-1.52, 9.32, 8.79], [0.0, 10.71, 8.86], [-1.52, 9.52, 10.88], [-0.01, 8.03, 10.96], [0.0, 10.92, 10.89], [-1.52, 6.49, 10.93], [0.0, 11.11, 12.94], [-1.52, 9.59, 12.98], [-1.52, 6.67, 12.98], [-0.0, 8.07, 13.03], [-1.52, 6.86, 15.04], [0.0, 11.17, 15.08], [0.0, 8.25, 15.08], [-1.52, 9.65, 15.13], [0.0, 8.44, 17.14], [-1.52, 6.92, 17.18], [-1.52, 9.83, 17.18], [0.0, 11.23, 17.23], [-1.52, 10.02, 19.24], [-0.01, 8.46, 19.19], [0.0, 11.42, 19.27], [-1.51, 6.98, 19.3], [-0.0, 11.61, 21.3], [-1.48, 10.0, 21.34], [-1.52, 7.19, 21.37], [0.02, 8.56, 21.5], [-1.59, 7.35, 23.41], [-3.18, 5.67, 23.24], [3.01, 3.04, 23.55], [-1.41, 10.06, 23.34], [-4.56, 6.41, 6.74], [3.03, 4.98, 6.74], [-3.04, 7.76, 6.69], [1.51, 3.36, 6.75], [-3.03, 7.95, 8.67], [-4.56, 6.38, 8.74], [1.52, 3.5, 8.79], [3.03, 4.88, 8.86], [1.52, 3.7, 10.88], [-3.05, 8.03, 10.96], [3.03, 5.09, 10.89], [-4.55, 6.49, 10.93], [3.03, 5.28, 12.94], [1.52, 3.76, 12.98], [-4.55, 6.67, 12.98], [-3.03, 8.07, 13.03], [-4.55, 6.86, 15.04], [3.03, 5.34, 15.08], [-3.03, 8.25, 15.08], [1.52, 3.82, 15.13], [-3.03, 8.44, 17.14], [-4.55, 6.92, 17.18], [1.52, 4.0, 17.18], [3.03, 5.4, 17.23], [1.52, 4.19, 19.24], [-3.06, 8.49, 19.26], [3.03, 5.59, 19.28], [-4.55, 6.98, 19.29], [3.02, 5.77, 21.31], [1.42, 4.2, 21.41], [-4.54, 7.17, 21.36], [-3.04, 8.54, 21.47], [-4.47, 7.26, 23.39], [0.04, 11.4, 23.23], [-0.03, 2.62, 23.56], [1.29, 4.19, 23.51], [1.51, 6.41, 6.74], [-3.04, 4.98, 6.74], [3.03, 7.76, 6.69], [1.51, 9.19, 6.75], [3.03, 7.95, 8.67], [1.51, 6.38, 8.74], [1.52, 9.32, 8.79], [-3.03, 4.88, 8.86], [1.52, 9.52, 10.88], [3.02, 8.03, 10.96], [-3.03, 5.09, 10.89], [1.52, 6.49, 10.93], [-3.03, 5.28, 12.94], [1.52, 9.59, 12.98], [1.52, 6.67, 12.98], [3.03, 8.07, 13.03], [1.52, 6.86, 15.04], [-3.03, 5.34, 15.08], [3.03, 8.25, 15.08], [1.52, 9.65, 15.13], [3.03, 8.44, 17.14], [1.52, 6.92, 17.18], [1.52, 9.83, 17.18], [-3.03, 5.4, 17.23], [1.52, 10.02, 19.24], [3.03, 8.49, 19.23], [-3.03, 5.59, 19.27], [1.52, 6.99, 19.33], [-3.01, 5.79, 21.31], [1.5, 10.03, 21.38], [1.54, 7.18, 21.4], [3.05, 8.56, 21.55], [1.65, 7.32, 23.46], [-0.09, 5.76, 23.18], [0.02, 8.61, 23.52], [1.48, 10.08, 23.42], [4.55, 6.41, 6.74], [-0.0, 4.98, 6.74], [-0.0, 1.93, 6.69], [-1.52, 3.36, 6.75], [-0.0, 2.12, 8.67], [4.54, 6.38, 8.74], [-1.52, 3.5, 8.79], [0.0, 4.88, 8.86], [-1.52, 3.7, 10.88], [-0.01, 2.2, 10.96], [0.0, 5.09, 10.89], [4.55, 6.49, 10.93], [-0.0, 5.28, 12.94], [-1.52, 3.76, 12.98], [4.55, 6.67, 12.98], [-0.0, 2.24, 13.03], [4.55, 6.86, 15.04], [-0.0, 5.34, 15.08], [-0.0, 2.42, 15.08], [-1.52, 3.82, 15.13], [-0.0, 2.61, 17.14], [4.55, 6.92, 17.18], [-1.52, 4.0, 17.18], [0.0, 5.4, 17.23], [-1.51, 4.19, 19.24], [-0.01, 2.66, 19.27], [0.0, 5.59, 19.27], [4.56, 6.99, 19.34], [0.01, 5.8, 21.3], [-1.47, 4.21, 21.41], [4.53, 7.15, 21.39], [-0.01, 2.72, 21.45], [4.4, 7.21, 23.46], [3.23, 5.53, 23.17], [-3.01, 3.02, 23.6], [-1.35, 4.24, 23.56], [-1.48, 8.8, 43.71], [1.27, 3.17, 43.68], [-1.82, 6.15, 43.32], [1.03, 6.28, 43.33], [1.3, 9.0, 40.7], [-1.98, 9.18, 40.61], [1.1, 6.23, 40.6], [0.86, 3.49, 40.4], [1.08, 6.3, 37.84], [-2.19, 6.41, 37.66], [0.85, 3.5, 37.66], [3.65, 3.62, 37.48], [3.95, 6.45, 34.84], [0.69, 6.57, 34.66], [3.72, 3.65, 34.66], [-2.58, 6.68, 34.48], [3.79, 3.69, 31.84], [0.53, 3.81, 31.66], [-2.5, 6.72, 31.66], [0.3, 6.84, 31.48], [0.53, 9.67, 28.97], [3.28, 3.96, 28.78], [0.28, 6.92, 28.73], [0.03, 4.22, 28.5], [0.26, 7.09, 26.0], [-2.97, 6.97, 25.91], [3.09, 7.0, 25.74], [2.96, 4.19, 25.76], [-4.51, 5.88, 43.71], [4.31, 6.08, 43.68], [1.21, 9.06, 43.32], [-2.0, 3.36, 43.33], [-1.73, 6.09, 40.7], [-5.01, 6.26, 40.61], [-1.93, 3.31, 40.6], [3.89, 6.41, 40.4], [-1.96, 3.38, 37.84], [0.85, 9.33, 37.66], [3.88, 6.42, 37.66], [0.62, 0.7, 37.48], [0.92, 3.54, 34.84], [-2.35, 3.65, 34.66], [0.69, 0.74, 34.66], [0.46, 9.6, 34.48], [0.76, 0.77, 31.84], [3.56, 6.72, 31.66], [0.53, 9.64, 31.66], [-2.74, 3.92, 31.48], [-2.54, 6.71, 28.95], [0.3, 1.15, 28.77], [-2.73, 3.94, 28.71], [3.1, 7.03, 28.5], [-2.89, 3.86, 25.95], [0.07, 10.26, 26.01], [0.13, 4.33, 25.69], [-0.11, 1.69, 25.79]], "relaxed_positions_A": [[-1.52, 6.41, 6.74], [-0.0, 10.81, 6.74], [-0.0, 7.76, 6.69], [-1.52, 9.19, 6.75], [-0.0, 7.95, 8.67], [-1.53, 6.38, 8.74], [-1.52, 9.32, 8.79], [0.0, 10.71, 8.86], [-1.52, 9.52, 10.88], [-0.01, 8.03, 10.96], [0.0, 10.92, 10.89], [-1.52, 6.49, 10.93], [0.0, 11.11, 12.94], [-1.52, 9.59, 12.98], [-1.52, 6.67, 12.98], [0.0, 8.07, 13.03], [-1.52, 6.86, 15.04], [0.0, 11.17, 15.08], [0.0, 8.25, 15.08], [-1.52, 9.65, 15.13], [0.0, 8.44, 17.14], [-1.52, 6.92, 17.18], [-1.52, 9.83, 17.18], [0.0, 11.23, 17.23], [-1.52, 10.02, 19.24], [0.0, 8.45, 19.22], [-0.0, 11.41, 19.28], [-1.51, 6.98, 19.32], [-0.0, 11.59, 21.31], [-1.46, 9.98, 21.36], [-1.52, 7.17, 21.41], [0.02, 8.55, 21.54], [-1.6, 7.3, 23.43], [-3.16, 5.66, 23.3], [3.02, 3.01, 23.58], [-1.42, 10.01, 23.36], [-4.56, 6.41, 6.74], [3.03, 4.98, 6.74], [-3.04, 7.76, 6.69], [1.51, 3.36, 6.75], [-3.03, 7.95, 8.67], [-4.56, 6.38, 8.74], [1.52, 3.5, 8.79], [3.03, 4.88, 8.86], [1.52, 3.7, 10.88], [-3.05, 8.03, 10.96], [3.03, 5.09, 10.89], [-4.55, 6.49, 10.93], [3.03, 5.28, 12.94], [1.52, 3.76, 12.98], [-4.55, 6.67, 12.98], [-3.03, 8.07, 13.03], [-4.55, 6.86, 15.04], [3.03, 5.34, 15.08], [-3.03, 8.25, 15.08], [1.52, 3.82, 15.13], [-3.03, 8.44, 17.14], [-4.55, 6.92, 17.18], [1.52, 4.0, 17.18], [3.03, 5.4, 17.23], [1.52, 4.19, 19.23], [-3.05, 8.48, 19.28], [3.03, 5.58, 19.28], [-4.56, 6.97, 19.31], [3.02, 5.75, 21.31], [1.44, 4.16, 21.42], [-4.54, 7.15, 21.39], [-3.04, 8.51, 21.5], [-4.47, 7.23, 23.41], [0.03, 11.39, 23.26], [-0.02, 2.63, 23.59], [1.32, 4.17, 23.49], [1.51, 6.41, 6.74], [-3.04, 4.98, 6.74], [3.03, 7.76, 6.69], [1.51, 9.19, 6.75], [3.03, 7.95, 8.67], [1.51, 6.38, 8.74], [1.52, 9.32, 8.79], [-3.03, 4.88, 8.86], [1.52, 9.52, 10.88], [3.02, 8.03, 10.96], [-3.03, 5.09, 10.89], [1.52, 6.49, 10.93], [-3.03, 5.28, 12.94], [1.52, 9.59, 12.98], [1.52, 6.67, 12.98], [3.03, 8.07, 13.03], [1.52, 6.86, 15.04], [-3.03, 5.34, 15.08], [3.03, 8.25, 15.08], [1.52, 9.65, 15.13], [3.03, 8.44, 17.14], [1.52, 6.92, 17.18], [1.52, 9.83, 17.18], [-3.03, 5.4, 17.23], [1.52, 10.01, 19.24], [3.04, 8.48, 19.25], [-3.03, 5.58, 19.28], [1.51, 6.99, 19.35], [-3.02, 5.77, 21.32], [1.5, 10.01, 21.39], [1.54, 7.16, 21.43], [3.05, 8.52, 21.56], [1.67, 7.28, 23.49], [-0.07, 5.7, 23.17], [0.02, 8.57, 23.57], [1.46, 10.05, 23.43], [4.55, 6.41, 6.74], [-0.0, 4.98, 6.74], [-0.0, 1.93, 6.69], [-1.52, 3.36, 6.75], [-0.0, 2.12, 8.67], [4.54, 6.38, 8.74], [-1.52, 3.5, 8.79], [0.0, 4.88, 8.86], [-1.52, 3.7, 10.88], [-0.01, 2.2, 10.96], [0.0, 5.09, 10.89], [4.55, 6.49, 10.93], [0.0, 5.28, 12.94], [-1.52, 3.76, 12.98], [4.55, 6.67, 12.98], [0.0, 2.24, 13.03], [4.55, 6.86, 15.04], [0.0, 5.34, 15.08], [0.0, 2.42, 15.08], [-1.52, 3.82, 15.13], [0.0, 2.61, 17.14], [4.55, 6.92, 17.18], [-1.52, 4.0, 17.18], [0.0, 5.4, 17.23], [-1.51, 4.19, 19.23], [0.0, 2.64, 19.28], [0.0, 5.59, 19.28], [4.56, 6.98, 19.35], [0.01, 5.78, 21.3], [-1.46, 4.17, 21.42], [4.53, 7.14, 21.42], [-0.01, 2.7, 21.48], [4.41, 7.19, 23.48], [3.19, 5.49, 23.2], [-3.01, 3.02, 23.62], [-1.35, 4.21, 23.53], [-1.54, 8.9, 43.86], [1.21, 3.27, 43.83], [-1.88, 6.25, 43.47], [0.97, 6.38, 43.48], [1.24, 9.1, 40.85], [-2.04, 9.28, 40.76], [1.04, 6.33, 40.75], [0.8, 3.59, 40.55], [1.02, 6.4, 37.99], [-2.25, 6.51, 37.81], [0.79, 3.6, 37.81], [3.59, 3.72, 37.63], [3.89, 6.55, 34.99], [0.63, 6.67, 34.81], [3.67, 3.75, 34.81], [-2.64, 6.78, 34.63], [3.74, 3.79, 31.99], [0.47, 3.91, 31.81], [-2.56, 6.82, 31.81], [0.24, 6.94, 31.63], [0.47, 9.79, 29.04], [3.26, 4.02, 28.87], [0.24, 7.01, 28.81], [0.03, 4.27, 28.59], [0.2, 7.23, 25.99], [-2.99, 7.0, 25.96], [3.1, 7.01, 25.76], [2.96, 4.16, 25.79], [-4.57, 5.98, 43.86], [4.25, 6.18, 43.83], [1.15, 9.16, 43.47], [-2.06, 3.46, 43.48], [-1.79, 6.19, 40.85], [-5.07, 6.36, 40.76], [-1.99, 3.41, 40.75], [3.83, 6.51, 40.55], [-2.01, 3.48, 37.99], [0.79, 9.43, 37.81], [3.83, 6.51, 37.81], [0.56, 0.8, 37.63], [0.86, 3.64, 34.99], [-2.41, 3.75, 34.81], [0.63, 0.84, 34.81], [0.4, 9.7, 34.63], [0.7, 0.87, 31.99], [3.5, 6.82, 31.81], [0.47, 9.74, 31.81], [-2.79, 4.02, 31.63], [-2.6, 6.8, 29.02], [0.27, 1.22, 28.87], [-2.77, 4.01, 28.81], [3.09, 7.06, 28.58], [-2.9, 3.92, 25.94], [0.07, 10.29, 26.04], [0.08, 4.37, 25.73], [-0.09, 1.7, 25.82]], "largest_force_eV_per_A": 0.064}, "run_times": ["structure search with the learned potential PET-MAD and D3 (200 atoms): 360 s on 16 vCPUs (AMD EPYC).", "r²SCAN+rVV10 potentials and edges of a bulk crystal in our DFT code, 2 runs (4 atoms): 5 to 7 s each on 16 vCPUs (AMD EPYC).", "HSE06 band edges of a bulk crystal in our DFT code (4 atoms): 5 s on 16 vCPUs (AMD EPYC).", "HSE06 band edges of a bulk crystal in our DFT code (4 atoms): 26 s on 16 vCPUs (Intel Xeon).", "r²SCAN+rVV10 relaxation of a slab in our DFT code, 3 runs (56 to 200 atoms): 158 to 886 s each on 16 vCPUs (Intel Xeon).", "r²SCAN+rVV10 single point of a slab in our DFT code (200 atoms): 160 s on 60 vCPUs (AMD EPYC).", "r²SCAN+rVV10 single point of a slab in our DFT code, 2 runs (56 to 144 atoms): 74 to 116 s each on 16 vCPUs (AMD EPYC, Intel Xeon)."]}